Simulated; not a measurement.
{"reaction": "RhCl(PF3) + N2H4 → Rh(NH2)2Cl(PF3)", "what": "Oxidative addition in the gas: the metal inserts into the N–NH2 bond of N2H4.", "about": "One reaction of two uncharged molecules in the gas. The first is a precursor for atomic layer or chemical vapour deposition, a fragment of one or the product of its earlier exchanges, and the other a co-reactant, etchant, by-product or radical that it may meet. Such reactions run where doses overlap, and are only analogues of those on a surface. The reaction was listed by rule, so the same pair may react faster in another way, and its molecules may never have been made. Each is taken as a monomer, though some, such as BH3 and many of Al's, dimerise. Formulas show which atoms are joined, and no multiple bonds.", "method": {"program": "PySCF 2.15.1, in Gaussian basis sets with density fitting. Elements beyond Kr have scalar-relativistic core potentials, and lighter ones no relativity.", "search": "The learned potential OrbMol-v2 searched each molecule's shapes, conformers and spins. It sought the path from random guesses with the bonds half made, and by drawing the free molecules together, and followed each saddle down on both sides. Isomers of one complex are taken to interconvert freely.", "structures": "The lowest few forms of each molecule and the lowest path's saddles were relaxed in ωB97X-D3(BJ), in def2-TZVP with def2-SVP on C and H. So were that path's intermediates, and the reactants' complex and the deepest one where the potential binds them by over 34 kJ/mol, in one whole spin. That functional also gave the harmonic vibrations (by finite differences), the dipoles, the Mayer bond orders and the Hirshfeld charges, whose free atoms are spherical, spin-restricted Hartree–Fock ones.", "energies": "Single points on those structures in def2-TZVPD, with no counterpoise correction. ωB97M-V is the main method, and each molecule has the spin that is lowest in it. Open shells are unrestricted, and so is a singlet saddle, pair's complex or molecule with a partly filled d shell, where ωB97X-D3(BJ) finds that lower. Those states were tested for stability only in that functional, from which the others start. The d⁰ molecules of Cr, Ru and Os were tested too, unless a doubt says otherwise, but are taken as open shells only where all four functionals prefer that by 8 kJ/mol or more, since exact exchange favours it. Other singlet molecules are restricted and untested. r²SCAN has no exact exchange, and usually puts barriers too low. Spin–orbit coupling is left out, but for the levels of free O, OH and halogen atoms, which are from separate first-order PBE0 runs in our DFT code.", "CCSD(T)": "On restricted Hartree–Fock orbitals with a frozen core, in def2-TZVPP, plus MP2's change on going to def2-QZVPP. It isn't extrapolated to a complete basis. Transition metals' outer s and p shells, and the d shells of Ga to Br and In to I, are correlated in these valence bases with no counterpoise correction, which overbinds their saddles and complexes (by up to 26 kJ/mol, or 39%, in a few tests in MP2).", "thermal_terms": "Ideal gases at 1 bar, of rigid rotors with unscaled harmonic vibrations, each in one conformer. The entropy of modes under about 100 cm⁻¹ is damped by Grimme's formula. All the methods share these terms.", "rates": "Transition-state theory from the free reactants over each saddle, with Eckart's tunnelling. That is in series with their meeting, as hard spheres 5 Å across, and with the products' parting, by detailed balance with such a meeting (or for a single product, with its falling apart at kT/h). They're forward rates, in the limit of high pressure, with any complex in a steady state. An error of 10 kJ/mol changes one eightfold at 300 °C. The shared entropies' error can be tenfold too, and isn't in the spread."}, "known_errors": ["Against measurements on small molecules, ωB97M-V missed three of our five marks. Its reaction enthalpies are off by 7 kJ/mol on average (8%) in 27 cases with no transition metal, which passed, and by 20 (24%) in 14 with one, which missed. Its 16 rates of abstraction are off threefold on average, which passed. Its 12 other rates are off twentyfold, and their changes between like cases by 106%, which missed. The worst are its only two of transition metals: Ti(NMe2)4 with NH3 is ten million times too slow, for no known reason, and Fe(CO)4 with H2, which changes spin, 20,000 times too fast. Its 20 activation energies are off by 7 kJ/mol (42%), which missed. In that order CCSD(T), which lacks that Ti case, is off by 6%, 16%, elevenfold, eightfold and 21%. Four more cases have no calculated rate. Nearly all the rates are of silanes and germanes, and none is of Mo, W, Ru, Rh or Ir, nor of an exchange between centres, a silylation, an addition to an oxo or a transfer of O.", "In 47 random cases with a rate, most of them small, a separate search from other random starts gave one over ten times higher in 1 (2%), by 300,000 times, and over ten times lower in 2.", "DFT refines only the potential's lowest saddle for a stage, unless that fails. "], "molecules": {"RhCl(PF3)": {"spin": "triplet", "other_spins_over_it_kJ_mol": {"singlet, as one determinant that mixes spins (⟨S²⟩ is 0.83 in ωB97M-V), so the pure spin's gap can be twice this": {"ωB97M-V": 23.7, "PW6B95-D3(BJ)": 21.1, "PBE0-D3(BJ)": 24.2, "r²SCAN-D4": 28.0}}, "charges_e": ["Rh +0.35"], "dipole_D": 4.16, "symmetry_number": 3}, "N2H4": {"spin": "singlet", "reacting_bonds": ["N–N 1.42 Å, order 1.08"], "charges_e": ["N -0.23"], "dipole_D": 2.04, "symmetry_number": 2}, "Rh(NH2)2Cl(PF3)": {"spin": "singlet", "reacting_bonds": ["Rh–N 1.86 Å, order 1.18"], "charges_e": ["Rh +0.36"], "dipole_D": 4.88, "symmetry_number": 1}}, "the_parted_bond_in_the_product": "N–N 3.60 Å, order 0.20", "reaction_enthalpy_at_298_K_kJ_mol": {"ωB97M-V": -162.2, "PW6B95-D3(BJ)": -177.3, "PBE0-D3(BJ)": -177.4, "r²SCAN-D4": -244.5, "CCSD(T)": -224.1, "range": "82.3 kJ/mol, 42% of their mean size", "signs": "agree"}, "of_which_zero_point_kJ_mol": 4.0, "reaction_entropy_at_298_K_J_mol_K": -185.5, "ωB97M-V_reaction_free_energy_at_1_bar_kJ_mol": {"100 °C": -92.9, "200 °C": -74.5, "300 °C": -56.5, "400 °C": -38.8}, "paths": [{"whole_spin": "singlet", "tries": 192, "path": "The lowest found, which DFT didn't confirm whole, so it has no rate. A lower one may exist.", "stages": [{"no_barrier": "On the potential the free reactants can fall together into an intermediate with both the old and the new bonds with no barrier. ωB97X-D3(BJ) single points at 22 places on that approach, from +23 to -145 kJ/mol over those molecules in their lowest spins, show none over 4 kJ/mol, though one between two of them wouldn't show, and that functional and basis tend to bind more than ωB97M-V does."}, {"no_saddle_in_DFT": "The potential has one between an intermediate with both the old and the new bonds and the product. DFT converged one from it, but its descents didn't reach those minima.", "electronic_energy_of_the_potentials_saddle_over_the_free_reactants_kJ_mol": {"ωB97M-V": -0.3, "PW6B95-D3(BJ)": -18.4, "PBE0-D3(BJ)": -19.0, "r²SCAN-D4": -76.1, "range": "75.8 kJ/mol, 266% of their mean size", "signs": "too near zero to tell"}}]}, {"whole_spin": "triplet", "tries": 216, "path": "The lowest found. A lower one may exist.", "stages": [{"saddle_between": "the reactants' complex and the product, by descents in DFT", "imaginary_mode_cm-1": "992i", "enthalpy_over_the_free_reactants_at_298_K_kJ_mol": {"ωB97M-V": 60.9, "PW6B95-D3(BJ)": 45.7, "PBE0-D3(BJ)": 44.4, "r²SCAN-D4": -4.7, "CCSD(T)": 37.9, "range": "65.6 kJ/mol, 169% of their mean size", "signs": "differ"}, "of_which_zero_point_kJ_mol": -4.0, "entropy_at_298_K_J_mol_K": -159.0, "parting": ["N–N 1.87 Å, order 0.64"], "forming": ["Rh–N 2.06 Å, order 0.65", "Rh–N 2.02 Å, order 0.61"], "charge_on_the_first_reactants_atoms_e": -0.14, "spin_on_them": 1.41, "structure_Å": "Rh 0.00 0.00 0.00; Cl 0.19 -1.39 -1.93; F -2.67 -1.87 0.29; P -1.35 -1.41 0.98; F -1.94 -1.12 2.41; F -0.75 -2.81 1.28; N 1.89 -0.05 0.82; H 2.29 0.57 1.51; H 2.56 -0.70 0.44; N 1.58 1.07 -0.66; H 2.09 0.67 -1.43; H 2.02 1.91 -0.29"}], "lowest_complexes_found": [{"what": "the reactants' complex", "enthalpy_over_the_free_reactants_at_298_K_kJ_mol": {"ωB97M-V": -103.0, "PW6B95-D3(BJ)": -99.2, "PBE0-D3(BJ)": -104.0, "r²SCAN-D4": -115.4, "range": "16.2 kJ/mol, 15% of their mean size", "signs": "agree"}, "entropy_at_298_K_J_mol_K": -146.9, "parting": ["N–N 1.43 Å, order 1.05"], "forming": ["Rh–N 3.02 Å, order 0.03", "Rh–N 2.27 Å, order 0.35"], "charge_on_the_first_reactants_atoms_e": -0.17, "spin_on_them": 1.89}]}], "rates": {"whole_spin": "triplet", "caution": "The singlet path has no rate, and may lie lower, so the real rate may be far higher than the one given.", "°C": [100, 200, 300, 400], "log10_rate_constant_cm3_per_molecule_and_s": {"ωB97M-V": [-23.0, -21.2, -19.9, -18.9], "PW6B95-D3(BJ)": [-20.9, -19.5, -18.5, -17.8], "PBE0-D3(BJ)": [-20.7, -19.3, -18.4, -17.7], "r²SCAN-D4": [-14.1, -14.1, -14.0, -13.9], "CCSD(T)": [-19.8, -18.6, -17.8, -17.2], "range": [8.9, 7.1, 5.9, 5.0]}, "ωB97M-V_log10_chance_per_collision": [-13.6, -11.8, -10.6, -9.7], "ωB97M-V_limited_at_300_°C_by": "a saddle", "ωB97M-V_tunnelling_factor_at_the_highest_saddle": [2.0, 1.5, 1.3, 1.2]}, "doubts": ["A single product has to lose its energy in collisions, so at a reactor's low pressure the rate can be far lower, or the product may fall apart in another way.", "The singlet path has no rate, and may lie lower, so the real rate may be far higher than the one given.", "Some of these results are doubtful; see the notes after them."], "notes_on_the_results": {"doubts": ["The rate is the triplet path's, which the products in their lowest spins can reach only by a change of spin. That crossing wasn't calculated, and can make it far slower, unless they can first form in that spin at little cost.", "The product's values are for its lowest isomer, whose new ligands are 152° apart. The path may end in a higher isomer that has them side by side, and no way between the two was sought."]}, "run_times": ["search over shapes, conformers and spins, with the learned potential OrbMol-v2, 3 runs (6 to 12 atoms): 16 to 53 s each on 4 vCPUs (AMD EPYC, Intel Xeon).", "ωB97X-D3(BJ) relaxations and vibrations, and single points in four functionals, in PySCF (6 atoms): 1,642 s on 16 vCPUs (AMD EPYC).", "ωB97X-D3(BJ) relaxations and vibrations, and single points in four functionals, in PySCF (6 atoms): 35 s on 4 vCPUs (AMD EPYC).", "ωB97X-D3(BJ) relaxations and vibrations, and single points in four functionals, in PySCF (12 atoms): 4,284 s on 8 vCPUs (AMD EPYC).", "search for a reaction's path, with the learned potential OrbMol-v2, 4 runs (12 atoms): 234 to 489 s each on 16 vCPUs (AMD EPYC).", "ωB97X-D3(BJ) single points along a path, in PySCF (12 atoms): 1,973 s on 8 vCPUs (AMD EPYC).", "ωB97X-D3(BJ) saddle search and vibrations, and single points in four functionals, in PySCF, 2 runs (12 atoms): 4,039 to 7,765 s each on 8 vCPUs (AMD EPYC).", "ωB97X-D3(BJ) relaxation of a complex, its vibrations, and single points in four functionals, in PySCF (12 atoms): 2,208 s on 8 vCPUs (AMD EPYC).", "CCSD(T) in a triple-zeta basis, and MP2 in that and a quadruple-zeta one, in PySCF, 2 runs (12 atoms): 2,435 to 15,013 s each on 32 vCPUs (AMD EPYC, Intel Xeon).", "CCSD(T) in a triple-zeta basis, and MP2 in that and a quadruple-zeta one, in PySCF (6 atoms): 2,657 s on 16 vCPUs (AMD EPYC).", "CCSD(T) in a triple-zeta basis, and MP2 in that and a quadruple-zeta one, in PySCF (6 atoms): 22 s on 4 vCPUs (AMD EPYC)."]}